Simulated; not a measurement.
{"material": "Pnma SrIn₂O₄(100) on P6₃/mmc WSe₂(0001)", "family": "junctions of semiconductors and insulators", "design": {"substrate": "WSe2", "film": "SrIn2O4", "fit": 1}, "method": "One abrupt interface between two stoichiometric slabs in vacuum, at 0 K, with the film strained to the substrate. Indices are on the axes of each space group's standard setting. Each crystal was relaxed beforehand in r²SCAN+rVV10 in VASP. The learned potential PET-MAD ranked its faces and endings, and with D3 chose the arrangement, and but for magnetic metals and some other magnets set the film's thinning and inner displacements and each slab's far face, which DFT holds as they are. r²SCAN+rVV10 in our DFT code (PAW, 480 eV, dipole correction) relaxed up to 6 Å on each side of the interface, and the same atoms of each slab alone, for up to three pairs of endings. The values are those of the pair with the highest work of separation less the cost of its two cuts, which is the potential's less what the bare slabs gain in DFT. Band edges are those of the unstrained bulk crystals in HSE06, plus any spin–orbit shift from r²SCAN in VASP, lined up by the atoms' potentials in each slab's middle, and followed to the interface along any field there.", "check_against_measurements": {"summary": "The valence offsets were compared with published measurements on 103 pairs, whatever face was measured, and the conduction offsets on 40, many of them derived from measured gaps. They were 0.91 and 0.93 eV off (root mean square). Half of the valence offsets were within 0.38 eV, but 19 missed by over 1 eV, and the worst by 3.9 eV. Sorted afterwards, those with a face that is said to be made neutral by a partly filled plane, or with a warning of a field, did no better than predicting no change, and those with a gap of over 6 eV were about 1.2 eV off. The work and the dipole are unchecked. About a fifth of the library was added after this comparison: most of its magnets, ordered alloys and semimetals, every crystal of over 24 atoms, and those with Pr, Nd or a noble gas.", "properties": {"valence offset": {"bar": "missed, with a mean error in a change of 0.92 eV, against a bar of 0.35 and 1.76 for predicting no change", "least_change_taken_as_resolved": "0.95 eV"}, "conduction offset": {"bar": "missed, with a mean error in a change of 0.70 eV, against a bar of 0.35 and 1.42 for predicting no change", "least_change_taken_as_resolved": "0.95 eV"}}}, "warnings": ["Only those faces of SrIn₂O₄ that have small cells were tried, so it may have one of lower energy.", "Nothing tests how far the two crystals would react in time, or whether this interface could be grown. Other faces, endings or oxygen contents can give very different values."], "caution": "Some of these results are doubtful; see the notes after them.", "substrate": {"formula": "WSe2", "space_group": "P6_3/mmc", "lattice_lengths_A": [3.299, 3.299, 13.083], "face": "(0001)", "cells_in_the_ending": 1, "outer_planes_before_relaxing": "Se, W at 1.7 Å", "on_the_relaxed_bare_face": "each element's outermost atom lies at a depth of 0.0 Å for Se and 1.7 Å for W", "hse06_gap_eV": 1.42, "r2scan_rvv10_gap_without_spin_orbit_coupling_eV": 1.12, "spin_orbit_coupling_included": true, "bare_ionisation_energy_eV": 5.12, "bare_electron_affinity_eV": 3.7}, "film": {"formula": "SrIn2O4", "space_group": "Pnma", "lattice_lengths_A": [9.829, 3.275, 11.516], "face": "(100)", "cells_in_the_ending": 1, "outer_planes_before_relaxing": "O, In₂O at 0.4 Å, O at 1.0 Å, O at 1.4 Å", "on_the_relaxed_bare_face": "each element's outermost atom lies at a depth of 0.0 Å for O, 0.4 Å for In and 3.6 Å for Sr", "note": "The lattice lengths are the unstrained crystal's, and the bare levels the strained film's.", "hse06_gap_eV": 3.49, "r2scan_rvv10_gap_without_spin_orbit_coupling_eV": 2.58, "spin_orbit_coupling_included": true, "bare_ionisation_energy_eV": 7.33, "bare_electron_affinity_eV": 3.84}, "fit": "1 cell of SrIn₂O₄(100) on 4 of WSe₂(0001), with [010] along [11-20], in 37.7 Å² and 104 atoms; the film is strained by +0.8% and −0.8% in the plane and +0.2% along its normal", "values": {"valence_offset_eV": -1.6, "conduction_offset_eV": 0.47, "work_of_separation_J_per_m2": 0.62, "shortest_distance_across_A": 2.76, "interface_dipole_eV": 0.6, "alignment": "straddling (type I), with the lower conduction edge in WSe₂ and the higher valence edge in WSe₂"}, "standard_errors": {}, "definitions": {"valence_offset_eV": "The film's valence edge less the substrate's.", "conduction_offset_eV": "The film's conduction edge less the substrate's.", "work_of_separation_J_per_m2": "The energy to part the interface into two relaxed slabs, with the film still strained.", "shortest_distance_across_A": "The shortest distance between an atom of the substrate and one of the film.", "interface_dipole_eV": "How far joining raises the film's levels against the substrate's, from where a common vacuum level puts them."}, "search": ["the learned potential PET-MAD, with D3's dispersion, relaxed 48 placings of 3 pairs of endings, and has a work of separation of 0.54 J/m² for this one", "WSe₂ ends, before relaxing and in one cell of its face, in Se, W at 1.7 Å", "SrIn₂O₄ ends, before relaxing and in one cell of its face, in O, In₂O at 0.4 Å, O at 1.0 Å, O at 1.4 Å"], "other_endings": ["in the same DFT with SrIn₂O₄ ending in Sr, O at 0.4 Å, O at 1.2 Å, In₂O at 1.6 Å (the cut goes through a plane of Sr₂, and leaves it partly filled, with Sr), which ranks 0.09 J/m² behind: valence offset −0.50 eV, conduction offset +1.58 eV, dipole −0.18 eV and work of separation 0.41 J/m², with a bare ionisation energy of 5.43 eV for SrIn₂O₄ and Sr–Se nearest across (its joined cell's furthest atom, of W, moved 1.93 Å; less sure, for a rearranged joined cell and a rearranged bare slab)", "in the same DFT with SrIn₂O₄ ending in O, Sr₂ at 0.4 Å, O at 0.8 Å, O at 1.7 Å, which ranks 0.09 J/m² behind: valence offset −0.73 eV, conduction offset +1.34 eV, dipole −0.77 eV and work of separation 0.52 J/m², with a bare ionisation energy of 5.09 eV for SrIn₂O₄ and O–Se nearest across (its joined cell's furthest atom, of O, moved 0.30 Å; less sure, for states deep in a bare slab's gap and a rearranged bare slab)"], "bonding": "shortest distance across 2.76 Å (O–Se, the film's atom first); contacts within 1.17 times their covalent radii and 0.7 Å of both atoms' shortest: In–Se 5.3 per nm² at 2.93–3.04 Å", "structure": {"cell_A": [[3.299, 0.0, 0.0], [0.0, 11.429, 0.0], [0.0, 0.0, 57.6]], "symbols": "Se W Se Se W Se Se W Se Se W Se Se W Se Se W Se Se W Se Se W Se Se W Se Se W Se Se W Se Se W Se Se W Se Se W Se Se W Se Se W Se O Sr Sr O O In O In O O In O In O O Sr Sr O O In O In O O In O In O O Sr Sr O O In O In O O In O In O O Sr Sr O O In O In O O In O In O", "substrate_atoms": 48, "positions_from_the_learned_potential_A": [[1.66, 0.95, 6.76], [0.0, 1.9, 8.42], [1.65, 0.95, 10.08], [3.3, 1.9, 13.4], [1.65, 0.95, 15.06], [3.3, 1.9, 16.73], [1.65, 0.95, 19.94], [3.3, 1.9, 21.6], [1.65, 0.95, 23.27], [3.25, 1.99, 26.59], [1.6, 1.05, 28.26], [3.25, 1.98, 29.93], [0.01, 3.8, 6.76], [1.65, 4.76, 8.42], [0.0, 3.8, 10.08], [1.65, 4.76, 13.4], [3.3, 3.81, 15.06], [1.65, 4.76, 16.73], [3.3, 3.81, 19.94], [1.65, 4.76, 21.6], [3.3, 3.81, 23.27], [1.6, 4.84, 26.6], [3.25, 3.87, 28.26], [1.6, 4.83, 29.91], [1.66, 6.66, 6.76], [0.0, 7.61, 8.42], [1.65, 6.66, 10.08], [-0.0, 7.62, 13.4], [1.65, 6.67, 15.06], [-0.0, 7.62, 16.73], [1.65, 6.67, 19.94], [-0.0, 7.62, 21.6], [1.65, 6.67, 23.27], [3.25, 7.67, 26.59], [1.6, 6.75, 28.27], [3.25, 7.7, 29.93], [0.01, 9.52, 6.76], [1.65, 10.47, 8.42], [0.0, 9.52, 10.08], [1.65, 10.48, 13.4], [3.3, 9.52, 15.06], [1.65, 10.48, 16.73], [3.3, 9.52, 19.94], [1.65, 10.48, 21.6], [3.3, 9.52, 23.27], [1.6, 10.56, 26.59], [3.25, 9.58, 28.23], [1.6, 10.54, 29.86], [3.18, 4.07, 50.84], [1.53, 2.52, 50.64], [3.18, 7.99, 50.36], [1.53, 9.82, 50.11], [1.53, 6.49, 49.38], [3.18, 4.94, 48.98], [3.18, 1.31, 49.06], [3.18, 10.62, 48.86], [1.53, 3.71, 48.26], [3.18, 8.65, 47.89], [1.53, 1.72, 47.49], [1.53, 11.04, 47.38], [1.53, 7.37, 47.35], [3.18, 5.92, 47.0], [3.18, 2.31, 46.12], [1.53, 4.41, 45.76], [3.18, 10.12, 45.66], [1.53, 8.04, 45.28], [1.53, 0.19, 44.44], [3.18, 1.65, 44.04], [3.18, 5.29, 44.04], [3.18, 7.42, 43.94], [1.53, 2.92, 43.46], [3.18, 9.39, 43.03], [1.53, 4.89, 42.56], [1.53, 7.02, 42.45], [1.53, 10.66, 42.45], [3.18, 0.68, 42.05], [3.18, 4.27, 41.21], [1.53, 2.18, 40.84], [3.18, 7.9, 40.73], [1.53, 9.98, 40.36], [1.53, 6.4, 39.52], [3.18, 4.95, 39.12], [3.18, 1.3, 39.12], [3.18, 10.6, 39.01], [1.53, 3.68, 38.54], [3.18, 8.63, 38.11], [1.53, 1.71, 37.63], [1.53, 11.01, 37.53], [1.53, 7.37, 37.53], [3.18, 5.9, 37.16], [3.18, 2.38, 36.29], [1.53, 4.41, 36.01], [3.18, 10.11, 35.84], [1.53, 8.01, 35.43], [1.53, 0.3, 34.71], [3.18, 1.68, 34.16], [3.19, 5.25, 34.25], [3.19, 7.47, 33.97], [1.54, 2.98, 33.62], [3.18, 9.46, 33.34], [1.54, 4.88, 32.91], [1.54, 6.9, 32.64], [1.53, 10.71, 32.78], [3.18, 0.55, 32.32]], "relaxed_positions_A": [[1.66, 0.95, 6.76], [0.0, 1.9, 8.42], [1.65, 0.95, 10.08], [3.3, 1.9, 13.4], [1.65, 0.95, 15.06], [3.3, 1.9, 16.73], [1.65, 0.95, 19.94], [3.3, 1.9, 21.6], [1.65, 0.95, 23.27], [3.25, 1.97, 26.57], [1.6, 1.04, 28.25], [3.25, 1.97, 29.93], [0.01, 3.8, 6.76], [1.65, 4.76, 8.42], [0.0, 3.8, 10.08], [1.65, 4.76, 13.4], [3.3, 3.81, 15.06], [1.65, 4.76, 16.73], [3.3, 3.81, 19.94], [1.65, 4.76, 21.6], [3.3, 3.81, 23.27], [1.6, 4.83, 26.59], [3.25, 3.86, 28.24], [1.6, 4.82, 29.9], [1.66, 6.66, 6.76], [0.0, 7.61, 8.42], [1.65, 6.66, 10.08], [0.0, 7.62, 13.4], [1.65, 6.67, 15.06], [0.0, 7.62, 16.73], [1.65, 6.67, 19.94], [0.0, 7.62, 21.6], [1.65, 6.67, 23.27], [3.25, 7.67, 26.57], [1.6, 6.75, 28.26], [3.25, 7.7, 29.93], [0.01, 9.52, 6.76], [1.65, 10.47, 8.42], [0.0, 9.52, 10.08], [1.65, 10.48, 13.4], [3.3, 9.52, 15.06], [1.65, 10.48, 16.73], [3.3, 9.52, 19.94], [1.65, 10.48, 21.6], [3.3, 9.52, 23.27], [1.6, 10.55, 26.57], [3.25, 9.57, 28.22], [1.6, 10.53, 29.86], [3.18, 4.07, 50.84], [1.54, 2.52, 50.63], [3.19, 7.98, 50.35], [1.54, 9.81, 50.11], [1.54, 6.49, 49.38], [3.18, 4.93, 48.97], [3.19, 1.3, 49.05], [3.19, 10.61, 48.86], [1.53, 3.7, 48.25], [3.19, 8.64, 47.88], [1.54, 1.71, 47.49], [1.54, 11.03, 47.37], [1.54, 7.36, 47.34], [3.18, 5.92, 47.0], [3.19, 2.3, 46.12], [1.53, 4.41, 45.76], [3.18, 10.12, 45.65], [1.54, 8.04, 45.28], [1.54, 0.19, 44.43], [3.19, 1.64, 44.04], [3.18, 5.29, 44.04], [3.19, 7.42, 43.93], [1.54, 2.91, 43.46], [3.18, 9.38, 43.02], [1.53, 4.88, 42.55], [1.54, 7.01, 42.45], [1.54, 10.65, 42.44], [3.19, 0.68, 42.05], [3.18, 4.26, 41.2], [1.54, 2.18, 40.83], [3.19, 7.89, 40.73], [1.54, 9.98, 40.36], [1.54, 6.4, 39.51], [3.19, 4.94, 39.11], [3.19, 1.3, 39.11], [3.19, 10.6, 39.01], [1.54, 3.67, 38.54], [3.19, 8.63, 38.1], [1.54, 1.7, 37.63], [1.54, 11.0, 37.52], [1.54, 7.36, 37.52], [3.19, 5.9, 37.15], [3.19, 2.38, 36.28], [1.54, 4.4, 36.02], [3.19, 10.1, 35.84], [1.54, 8.02, 35.41], [1.54, 0.29, 34.7], [3.19, 1.68, 34.16], [3.19, 5.26, 34.25], [3.19, 7.47, 33.95], [1.54, 2.97, 33.62], [3.19, 9.46, 33.31], [1.54, 4.88, 32.93], [1.54, 6.89, 32.61], [1.54, 10.71, 32.78], [3.19, 0.55, 32.3]], "largest_force_eV_per_A": 0.069}, "notes_on_the_results": {"warnings": ["Alone, the slab of WSe₂ has rearranged, moving an atom of Se by 1.9 Å. Its bare levels are that slab's, and the work is measured against it."]}, "run_times": ["structure search with the learned potential PET-MAD and D3 (104 atoms): 187 s on 16 vCPUs (Intel Xeon).", "r²SCAN+rVV10 potentials and edges of a bulk crystal in our DFT code, 2 runs (6 to 28 atoms): 6 to 10 s each on 16 vCPUs (AMD EPYC).", "HSE06 band edges of a bulk crystal in our DFT code (6 atoms): 15 s on 16 vCPUs (AMD EPYC).", "HSE06 band edges of a bulk crystal in our DFT code (28 atoms): 8 s on 60 vCPUs (AMD EPYC).", "r²SCAN+rVV10 relaxation of a slab in our DFT code, 7 runs (48 to 104 atoms): 56 to 640 s each on 16 vCPUs (AMD EPYC).", "r²SCAN+rVV10 single point of a slab in our DFT code, 7 runs (48 to 104 atoms): 31 to 264 s each on 16 vCPUs (AMD EPYC)."]}